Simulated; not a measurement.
{"formula": "FrRhF4", "space_group": "C2/c", "property": "electric field gradients and quadrupole couplings", "method": {"name": "r²SCAN", "program": "dft", "known_error": "In our tests on 74 crystals, 83 quadrupole couplings of various elements lay typically 10% from the measured ones, and within 25% four times in five, though small ones can be far off."}, "notes": ["The gradients are for atoms at rest. Vzz is the tensor's principal value of largest size. A site's number counts its element's sites in the structure's order.", "We haven't compared a gradient at Fr with measurement, so the known error doesn't cover it.", "The values leave out spin–orbit coupling.", "The remaining notes are on the crystal's structure and ground state.", "Nearly all the compounds of Fr from which the hull is built are copies of like elements' compounds, so a missing competing phase is likelier than usual."], "caution": "Some of these results are doubtful; see the notes after them.", "values": {"sites": {"Fr": {"Vzz_1e21_V_per_m2": -1.84, "asymmetry": 0.87}, "Rh": {"Vzz_1e21_V_per_m2": -13.0, "asymmetry": 0.01}, "F1": {"Vzz_1e21_V_per_m2": 15.9, "asymmetry": 0.0, "Vzz_axis": "towards a neighbouring Rh"}, "F2": {"Vzz_1e21_V_per_m2": 19.7, "asymmetry": 0.4, "Vzz_axis": "at 17° to its shortest bond (to Rh)"}}}, "structure": {"cell": {"a": 14.743, "b": 5.448, "c": 5.433, "beta": 110.68}, "sites": [["Fr", "4e", 0, 0.2394, 0.25], ["Rh", "4c", 0.25, 0.25, 0], ["F", "8f", 0.1083, 0.284, 0.8515], ["F", "8f", 0.2314, 0.0703, 0.3026]], "relaxed_in": "r²SCAN", "starting_structure": "a guess, made by putting other elements into another crystal's structure, with its cell estimated from like compounds, by learned potentials and a fit to DFT's volumes"}, "ground_state": {"method": "r²SCAN", "program": "dft", "energy_above_hull_meV_per_atom": 4, "magnetic_order": "none"}, "notes_on_the_results": {"notes": ["By Löwdin's projections, F1's p orbital along the axis of Vzz holds 1.73 electrons, and the two across it 1.97 each on average; F2's p orbital along the axis of Vzz holds 1.68 electrons, and the two across it 1.95 each on average. These counts move charge from anions to cations, so they compare only between sites with like neighbours, and to about 0.03 electron. In our tests such counts followed large changes of a gradient, but not always those of about 10%.", "Where the asymmetry is near 1, Vzz's sign and axis say little.", "The remaining notes are on the crystal's structure and ground state.", "The crystal's relaxation began in space group P-1 with 12 atoms in the primitive cell, and ended within 0.03 Å of the higher symmetry of space group C2/c.", "In our tests on compounds of Rh, Ir, Pd, Pt or Au with oxygen or a halogen, so narrow a gap in r²SCAN was typically 45 to 65% narrower than HSE06's, which may itself be too wide."]}, "run_times": {"this_property": ["r²SCAN single point with electric field gradients (12 atoms, 245 k-points): 19 s on 16 vCPUs (Intel Xeon).", "r²SCAN single point (12 atoms, 245 k-points): 19 s on 16 vCPUs (Intel Xeon).", "Together these used 10 vCPU-minutes."]}}